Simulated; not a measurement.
{"formula": "Sc2Ni17C3", "space_group": "R-3m", "property": "orbital make-up of the electronic states", "method": {"name": "r²SCAN, with Löwdin's projections of the states", "program": "our DFT code", "known_error": "In our tests on 61 crystals, our DFT code and VASP agreed within 0.05 eV on a centre and 1 point on a share nine times in ten, but another choice of orbitals often changes a share by 10 to 60% of itself, and typically moves a centre by 0.1 eV, or by 0.3 for an early metal's d and 0.7 for a metal's p."}, "notes": ["Our DFT code projects the states on free atoms' orbitals, made orthogonal by Löwdin's method, and our own script averages over energy, so counts and shares are approximate.", "A shell's centre is the mean energy of the middle 80% of its filled states, over all its element's atoms, and its marks are the means around their 10% and 90% points. Its count includes its share of the bonds, so a formally empty shell has one too.", "Energies are from the Fermi level, and states are counted down to −12 eV, or −17 for Sc 3d and C 2p. A shell may have gaps between its marks, so its centre is a mean and needn't be a level. Weight in a distant band can pull a mark far out, and the centre too.", "Densities of states are of both spins, and are converged to about 5%, except beside narrow peaks and in dips. Those at the Fermi level are averaged over about 0.1 eV, so beside a steep edge they take in its tail.", "The rest of the states lies in shells that aren't named, such as most elements' outer s, or in no orbital, as between the atoms. Most metals' empty p shells aren't projected on, so their neighbours' counts and shares take in part of that weight.", "The d shell of Sc is wide enough to take in part of the neighbours' states, so its weight in the filled states and at the Fermi level can be too high."], "caution": "The crystal's structure or ground state is in some doubt; see the notes after the results.", "structure": {"cell": {"a": 8.32, "c": 12.209}, "sites": [["Sc", "6c", 0, 0, 0.3239], ["Ni", "6c", 0, 0, 0.0984], ["Ni", "9d", 0.5, 0, 0.5], ["Ni", "18f", 0.2844, 0, 0], ["Ni", "18h", 0.1645, 0.8355, 0.1847], ["C", "9e", 0.5, 0, 0]], "relaxed_in": "r²SCAN", "starting_structure": "a guess, made by putting other elements into a known structure and scaling its cell"}, "values": {"filled_shells": {"Sc 3d": {"electrons_per_atom": 1.8, "centre_eV": -2.93, "lower_mark_eV": -7.6, "upper_mark_eV": -0.6}, "Ni 3d": {"electrons_per_atom": 8.8, "centre_eV": -2.15, "lower_mark_eV": -4.2, "upper_mark_eV": -0.6}, "C 2p": {"electrons_per_atom": 3.4, "centre_eV": -5.6, "lower_mark_eV": -7.0, "upper_mark_eV": -2.5}}, "states_at_the_fermi_level_per_eV_per_atom": 0.77, "mean_states_per_eV_per_atom_in_ranges_from_the_fermi_level": {"−1.5 to 0 eV": 1.76, "−0.3 to 0 eV": 1.05, "0 to 0.3 eV": 0.77, "0 to 1.5 eV": 0.62}, "shares_at_the_fermi_level_percent": {"Ni 3d": 82, "C 2p": 5, "Sc 3d": 4, "the rest": 8}, "states_at_the_fermi_level_per_eV_per_atom_of_its_element": {"Sc 3d": 0.37, "Ni 3d": 0.82, "C 2p": 0.29}}, "ground_state": {"method": "r²SCAN", "program": "our DFT code", "energy_above_hull_meV_per_atom": 82, "magnetic_order": "antiferromagnetic"}, "notes_on_the_results": {"notes": ["Within 1.5 eV of the Fermi level the density of states, per eV and atom and averaged over about 0.1 eV, is highest (2.32) at −0.75 eV. It stays above half of that from −1.98 to −0.28 eV, which reaches beyond those 1.5 eV. Within 1.5 eV of the Fermi level it is lowest (0.32) at +1.45 eV.", "The remaining notes are on the crystal's structure and ground state.", "DFT often gives a metal weak moments that the real one lacks, so this one's may not be real."]}, "run_times": {"this_property": ["Our DFT code, r²SCAN single point with density of states (44 atoms, 5×5×5 k-mesh, 10×10×10 k-mesh for the density of states, spin-polarised): 11 min on 16 vCPUs (Intel Xeon)."]}}